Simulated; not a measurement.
{"formula": "Ac2Mn2O3Se2", "space_group": "I4/mmm", "property": "altermagnetism and spin splitting", "method": {"name": "r²SCAN", "program": "dft", "known_error": "Its classing of a given order agreed with a second analysis for all 137 antiferromagnets in our tests, so it is as sure as the calculated order and structure."}, "notes": ["In the calculated order, spins are opposed in all of the Mn–Mn pairs at 2.96 Å and in none at 4.19 Å. The real crystal's pattern can be another.", "The values leave out spin–orbit coupling.", "The remaining notes are on the crystal's structure and ground state.", "r²SCAN can choose the wrong magnetic order, or give one to a crystal that really has none."], "caution": "Some of these results are doubtful; see the notes after them.", "structure": {"cell": {"a": 4.189, "c": 19.554}, "sites": [["Mn", "4c", 0, 0.5, 0], ["Ac", "4e", 0, 0, 0.1837], ["O", "2a", 0, 0, 0], ["O", "4d", 0, 0.5, 0.25], ["Se", "4e", 0, 0, 0.4047]], "relaxed_in": "r²SCAN", "starting_structure": "a guess, made by putting other elements into another crystal's structure, and relaxing or resizing it with learned potentials"}, "values": {"is_altermagnet": false, "largest_spin_moment_within_a_sphere_μB": 3.98, "best_other_order_less_best_altermagnet_meV_per_magnetic_atom": -0.2}, "ground_state": {"method": "r²SCAN", "program": "dft", "energy_above_hull_meV_per_atom": 0, "magnetic_order": "antiferromagnetic"}, "notes_on_the_results": {"notes": ["It isn't an altermagnet, since a translation takes one spin's atoms to the other's, which makes the two spins' bands the same at every k-point. Of the orders that were searched, the best altermagnet lies within 0.5 meV per Mn of it, which is too close to rank. That compares the best order of each sort on the structure and k-points of the search's rougher runs, and so leaves out what each gains by relaxing. The two oppose about the same shares of the near pairs of spins, so a list of orders by those shares may show them as one.", "The remaining notes are on the crystal's structure and ground state.", "Without a U, the gap in r²SCAN of a compound with moments on an open d shell can be several times too narrow."]}}